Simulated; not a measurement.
{"material": "Cmcm DyCl₃(010) on Fm-3m PbS(111)", "family": "junctions of semiconductors and insulators", "design": {"substrate": "PbS", "film": "DyCl3", "fit": 1}, "method": "One abrupt interface between two stoichiometric slabs in vacuum, at 0 K, with the film strained to the substrate. Indices are on the axes of each space group's standard setting. Each crystal was relaxed beforehand in r²SCAN+rVV10 in VASP. The learned potential PET-MAD ranked its faces and endings, and with D3 chose the arrangement, and but for magnetic metals and some other magnets set the film's thinning and inner displacements and each slab's far face, which DFT holds as they are. r²SCAN+rVV10 in our DFT code (PAW, 480 eV, dipole correction) relaxed up to 6 Å on each side of the interface, and the same atoms of each slab alone, for up to three pairs of endings. The values are those of the pair with the highest work of separation less the cost of its two cuts, which is the potential's less what the bare slabs gain in DFT. Band edges are those of the unstrained bulk crystals in HSE06, plus any spin–orbit shift, lined up by the atoms' potentials in each slab's middle, and followed to the interface along any field there. The spin–orbit shifts of PbS are HSE06's own, on that build. They're how far the whole zone's edges move, against the mean potential, when the coupling is turned on. The spin–orbit shifts of DyCl₃ are from r²SCAN in VASP.", "check_against_measurements": {"summary": "The valence offsets were compared with published measurements on 103 pairs, whatever face was measured, and the conduction offsets on 40, many of them derived from measured gaps. They were 0.91 and 0.93 eV off (root mean square). Half of the valence offsets were within 0.38 eV, but 19 missed by over 1 eV, and the worst by 3.9 eV. Sorted afterwards, those with a face that is said to be made neutral by a partly filled plane, or with a warning of a field, did no better than predicting no change, and those with a gap of over 6 eV were about 1.2 eV off. The work and the dipole are unchecked. About a fifth of the library was added after this comparison: most of its magnets, ordered alloys and semimetals, every crystal of over 24 atoms, and those with Pr, Nd or a noble gas.", "properties": {"valence offset": {"bar": "missed, with a mean error in a change of 0.92 eV, against a bar of 0.35 and 1.76 for predicting no change", "least_change_taken_as_resolved": "0.95 eV"}, "conduction offset": {"bar": "missed, with a mean error in a change of 0.70 eV, against a bar of 0.35 and 1.42 for predicting no change", "least_change_taken_as_resolved": "0.95 eV"}}}, "known_limit": "Where our DFT code holds a lanthanide's 4f shell in the core, it uses pslibrary's PAW files with an added f projector. That projector was set by agreement with VASP, so a repeat in VASP isn't wholly independent. Our DFT code often warns that a k-mesh, which is shifted off Γ, lacks the crystal's symmetry. For 107 bulk crystals with that warning, the HSE06 gaps were within 0.1 eV of VASP's. Its effect on the slabs is untested.", "warnings": ["The 4f electrons of Dy are held in the core, as for a trivalent atom, by pslibrary's PAW files with an added f projector that was set by agreement with VASP.", "Nothing tests how far the two crystals would react in time, or whether this interface could be grown. Other faces, endings or oxygen contents can give very different values."], "caution": "Some of these results are doubtful; see the notes after them.", "substrate": {"formula": "PbS", "space_group": "Fm-3m", "lattice_lengths_A": [5.944, 5.944, 5.944], "face": "(111)", "cells_in_the_ending": 2, "outer_planes_before_relaxing": "Pb, S₂ at 1.7 Å", "on_the_relaxed_bare_face": "each element's outermost atom lies at a depth of 0.0 Å for Pb and 1.3 Å for S", "hse06_gap_eV": 0.3, "r2scan_rvv10_gap_without_spin_orbit_coupling_eV": 0.59, "spin_orbit_coupling_included": true, "bare_ionisation_energy_eV": 4.02, "bare_electron_affinity_eV": 3.71}, "film": {"formula": "DyCl3", "space_group": "Cmcm", "lattice_lengths_A": null, "face": "(010)", "cells_in_the_ending": 1, "outer_planes_before_relaxing": "Cl, Cl₂ at 0.7 Å, Dy₂ at 1.9 Å", "on_the_relaxed_bare_face": "each element's outermost atom lies at a depth of 0.0 Å for Cl and 1.9 Å for Dy", "note": "The lattice lengths are the unstrained crystal's, and the bare levels the strained film's.", "hse06_gap_eV": 4.78, "r2scan_rvv10_gap_without_spin_orbit_coupling_eV": 3.98, "spin_orbit_coupling_included": true, "bare_ionisation_energy_eV": 8.31, "bare_electron_affinity_eV": 3.53}, "fit": null, "values": {"valence_offset_eV": -4.28, "conduction_offset_eV": 0.2, "work_of_separation_J_per_m2": 0.16, "shortest_distance_across_A": 3.47, "interface_dipole_eV": 0.02, "alignment": "straddling (type I), with the lower conduction edge in PbS and the higher valence edge in PbS"}, "standard_errors": {}, "definitions": {"valence_offset_eV": "The film's valence edge less the substrate's.", "conduction_offset_eV": "The film's conduction edge less the substrate's.", "work_of_separation_J_per_m2": "The energy to part the interface into two relaxed slabs, with the film still strained.", "shortest_distance_across_A": "The shortest distance between an atom of the substrate and one of the film.", "interface_dipole_eV": "How far joining raises the film's levels against the substrate's, from where a common vacuum level puts them."}, "search": ["the learned potential PET-MAD, with D3's dispersion, relaxed 32 placings, and has a work of separation of 0.25 J/m² for this one", "PbS(111) is made neutral by a partly filled outer plane, and ends, before relaxing and in 2 cells of its face, in Pb, S₂ at 1.7 Å", "DyCl₃ ends, before relaxing and in one cell of its face, in Cl, Cl₂ at 0.7 Å, Dy₂ at 1.9 Å", "the potential has no spin, and was given Y in place of Dy"], "other_endings": [], "bonding": "shortest distance across 3.47 Å (Cl–Pb, the film's atom first); contacts within 1.17 times their covalent radii and 0.7 Å of both atoms' shortest: none", "structure": {"cell_A": [[0.0, 7.28, 0.0], [-8.407, 0.0, 0.0], [0.0, 0.0, 61.44]], "symbols": "Pb S S Pb Pb S S Pb Pb S S Pb Pb S S Pb Pb S S Pb Pb S S Pb Pb S S Pb Pb S S Pb Pb S S Pb Pb S S Pb Pb S S Pb Pb S S Pb Pb S S Pb Pb S S Pb Cl Cl Cl Dy Dy Cl Cl Cl Cl Cl Cl Dy Dy Cl Cl Cl Cl Cl Cl Dy Dy Cl Cl Cl Cl Cl Cl Dy Dy Cl Cl Cl Cl Cl Cl Dy Dy Cl Cl Cl Cl Cl Cl Dy Dy Cl Cl Cl Cl Cl Cl Dy Dy Cl Cl Cl Cl Cl Cl Dy Dy Cl Cl Cl", "substrate_atoms": 56, "positions_from_the_learned_potential_A": [[-2.1, 6.24, 6.61], [-4.2, 5.03, 7.93], [-2.11, 1.09, 8.13], [-4.21, 0.05, 9.77], [-2.1, 3.64, 9.77], [-2.1, 5.99, 11.53], [-4.2, 2.51, 11.44], [-2.1, 1.21, 13.22], [-4.2, 4.85, 13.22], [-4.2, 0.0, 14.93], [-2.1, 3.64, 14.93], [-4.2, 2.43, 16.65], [-2.1, 6.07, 16.65], [-2.1, 1.21, 18.37], [-4.2, 4.85, 18.37], [-2.1, 3.64, 20.08], [-4.2, 0.0, 20.08], [-4.2, 2.43, 21.8], [-2.1, 6.07, 21.8], [-4.2, 4.85, 23.51], [-2.1, 1.21, 23.51], [-2.1, 3.71, 25.16], [-4.2, 7.21, 25.24], [-2.1, 6.08, 26.97], [-4.21, 2.38, 26.96], [-4.21, 4.67, 28.8], [-2.11, 1.31, 28.56], [-2.08, 3.47, 30.09], [-6.3, 6.24, 6.61], [-8.41, 5.03, 7.93], [-6.31, 1.09, 8.13], [-0.0, 0.05, 9.77], [-6.3, 3.64, 9.77], [-6.31, 5.99, 11.53], [-8.41, 2.51, 11.44], [-6.3, 1.21, 13.22], [-8.41, 4.85, 13.22], [0.0, 0.0, 14.93], [-6.3, 3.64, 14.93], [0.0, 2.43, 16.65], [-6.3, 6.07, 16.65], [-6.3, 1.21, 18.37], [-8.41, 4.85, 18.37], [-6.3, 3.64, 20.08], [0.0, 0.0, 20.08], [0.0, 2.43, 21.8], [-6.3, 6.07, 21.8], [0.0, 4.85, 23.51], [-6.3, 1.21, 23.51], [-6.31, 3.72, 25.16], [-0.0, 7.19, 25.27], [-6.31, 6.09, 26.98], [-0.0, 2.38, 26.95], [-0.0, 4.72, 28.71], [-6.31, 1.32, 28.57], [-6.33, 3.48, 30.1], [-0.01, 6.78, 54.83], [-2.68, 1.32, 54.05], [-5.74, 1.32, 54.05], [-0.01, 4.96, 52.94], [-4.22, 6.78, 52.68], [-1.55, 6.78, 51.58], [-6.88, 6.78, 51.59], [-4.22, 1.32, 50.8], [-0.01, 4.96, 48.78], [-2.67, 6.79, 48.02], [-5.75, 6.78, 48.02], [-0.01, 6.78, 46.88], [-4.21, 4.96, 46.68], [-1.55, 4.96, 45.54], [-6.88, 4.96, 45.54], [-4.21, 6.78, 44.78], [-0.01, 6.78, 42.72], [-2.67, 1.33, 41.96], [-5.75, 1.32, 41.95], [-0.01, 4.96, 40.82], [-4.21, 6.78, 40.62], [-1.55, 6.78, 39.48], [-6.88, 6.78, 39.48], [-4.21, 1.32, 38.72], [-0.01, 4.97, 36.71], [-2.66, 6.79, 35.93], [-5.76, 6.78, 35.94], [-0.01, 6.79, 34.84], [-4.21, 4.97, 34.62], [-1.54, 4.97, 33.46], [-6.88, 4.96, 33.46], [-4.21, 6.77, 32.7], [-0.01, 3.14, 54.83], [-2.68, 4.96, 54.05], [-5.74, 4.96, 54.05], [-0.01, 1.32, 52.94], [-4.22, 3.14, 52.68], [-1.55, 3.14, 51.58], [-6.88, 3.14, 51.59], [-4.22, 4.96, 50.8], [-0.01, 1.32, 48.78], [-2.67, 3.15, 48.02], [-5.75, 3.14, 48.02], [-0.01, 3.14, 46.88], [-4.21, 1.32, 46.68], [-1.55, 1.32, 45.54], [-6.88, 1.32, 45.54], [-4.21, 3.14, 44.78], [-0.01, 3.14, 42.72], [-2.67, 4.97, 41.96], [-5.75, 4.96, 41.95], [-0.01, 1.32, 40.82], [-4.21, 3.14, 40.62], [-1.55, 3.14, 39.48], [-6.88, 3.14, 39.48], [-4.21, 4.96, 38.72], [-0.0, 1.32, 36.72], [-2.67, 3.14, 35.93], [-5.76, 3.14, 35.93], [-0.01, 3.14, 34.85], [-4.21, 1.31, 34.61], [-1.54, 1.33, 33.44], [-6.88, 1.33, 33.44], [-4.21, 3.14, 32.7]], "relaxed_positions_A": [[-2.1, 6.24, 6.61], [-4.2, 5.03, 7.93], [-2.11, 1.09, 8.13], [-4.21, 0.05, 9.77], [-2.1, 3.64, 9.77], [-2.1, 5.99, 11.53], [-4.2, 2.51, 11.44], [-2.1, 1.21, 13.22], [-4.2, 4.85, 13.22], [-4.2, 0.0, 14.93], [-2.1, 3.64, 14.93], [-4.2, 2.43, 16.65], [-2.1, 6.07, 16.65], [-2.1, 1.21, 18.37], [-4.2, 4.85, 18.37], [-2.1, 3.64, 20.08], [-4.2, 0.0, 20.08], [-4.2, 2.43, 21.8], [-2.1, 6.07, 21.8], [-4.2, 4.85, 23.51], [-2.1, 1.21, 23.51], [-2.1, 3.71, 25.2], [-4.2, 7.23, 25.25], [-2.1, 6.07, 26.92], [-4.2, 2.35, 26.98], [-4.2, 4.71, 28.81], [-2.1, 1.29, 28.59], [-2.06, 3.49, 30.01], [-6.3, 6.24, 6.61], [-8.41, 5.03, 7.93], [-6.31, 1.09, 8.13], [-0.0, 0.05, 9.77], [-6.3, 3.64, 9.77], [-6.31, 5.99, 11.53], [-8.41, 2.51, 11.44], [-6.3, 1.21, 13.22], [-8.41, 4.85, 13.22], [0.0, 0.0, 14.93], [-6.3, 3.64, 14.93], [0.0, 2.43, 16.65], [-6.3, 6.07, 16.65], [-6.3, 1.21, 18.37], [-8.41, 4.85, 18.37], [-6.3, 3.64, 20.08], [0.0, 0.0, 20.08], [0.0, 2.43, 21.8], [-6.3, 6.07, 21.8], [0.0, 4.85, 23.51], [-6.3, 1.21, 23.51], [-6.3, 3.71, 25.2], [-0.0, 7.2, 25.28], [-6.3, 6.07, 26.92], [-0.0, 2.36, 26.95], [-0.0, 4.76, 28.68], [-6.31, 1.29, 28.59], [-6.35, 3.49, 30.01], [-0.01, 6.79, 54.84], [-2.68, 1.33, 54.07], [-5.74, 1.33, 54.07], [-0.01, 4.97, 52.95], [-4.22, 6.79, 52.7], [-1.55, 6.79, 51.6], [-6.88, 6.79, 51.6], [-4.22, 1.32, 50.81], [-0.01, 4.96, 48.79], [-2.67, 6.79, 48.03], [-5.75, 6.79, 48.03], [-0.01, 6.78, 46.89], [-4.21, 4.97, 46.69], [-1.55, 4.96, 45.55], [-6.88, 4.97, 45.56], [-4.21, 6.79, 44.79], [-0.01, 6.78, 42.73], [-2.67, 1.33, 41.97], [-5.75, 1.33, 41.97], [-0.01, 4.96, 40.83], [-4.21, 6.79, 40.63], [-1.55, 6.78, 39.49], [-6.88, 6.79, 39.5], [-4.21, 1.33, 38.73], [-0.01, 4.97, 36.71], [-2.66, 6.79, 35.94], [-5.76, 6.79, 35.94], [-0.01, 6.79, 34.81], [-4.21, 4.97, 34.61], [-1.54, 4.97, 33.48], [-6.88, 4.97, 33.48], [-4.21, 6.78, 32.71], [-0.01, 3.15, 54.84], [-2.68, 4.97, 54.07], [-5.74, 4.97, 54.07], [-0.01, 1.33, 52.95], [-4.22, 3.15, 52.7], [-1.55, 3.15, 51.6], [-6.88, 3.15, 51.6], [-4.22, 4.96, 50.81], [-0.01, 1.32, 48.79], [-2.67, 3.15, 48.03], [-5.75, 3.15, 48.03], [-0.01, 3.14, 46.89], [-4.21, 1.33, 46.69], [-1.55, 1.32, 45.55], [-6.88, 1.33, 45.56], [-4.21, 3.15, 44.79], [-0.01, 3.14, 42.73], [-2.67, 4.97, 41.97], [-5.75, 4.97, 41.97], [-0.01, 1.32, 40.83], [-4.21, 3.15, 40.63], [-1.55, 3.14, 39.49], [-6.88, 3.15, 39.5], [-4.21, 4.97, 38.73], [-0.01, 1.32, 36.71], [-2.67, 3.14, 35.94], [-5.76, 3.14, 35.94], [-0.01, 3.15, 34.82], [-4.21, 1.31, 34.6], [-1.54, 1.33, 33.46], [-6.88, 1.33, 33.46], [-4.21, 3.14, 32.73]], "largest_force_eV_per_A": 0.014}, "notes_on_the_results": {"warnings": ["PbS's bare levels, and so the dipole, are those of its partly filled plane, and may be far from a real surface's. So may the line-up, where the crystals hardly bond.", "Spin–orbit coupling may close or invert PbS's gap, so its edges may be out by a few tenths of an eV.", "The comparison with measurements had no search of the whole zone, and took every spin–orbit shift from r²SCAN, so it doesn't test how the edges of PbS are found here."], "why_null": "Values of lattice_lengths_A and fit that aren't known to be sound are left out."}, "run_times": ["structure search with the learned potential PET-MAD and D3 (120 atoms): 201 s on 16 vCPUs (Intel Xeon).", "r²SCAN+rVV10 potentials and edges of a bulk crystal in our DFT code, 2 runs (2 to 8 atoms): 5 to 7 s each on 16 vCPUs (AMD EPYC).", "HSE06 band edges of a bulk crystal in our DFT code (2 atoms): 8 s on 16 vCPUs (AMD EPYC).", "HSE06 band edges of a bulk crystal in our DFT code (8 atoms): 21 s on 16 vCPUs (AMD EPYC).", "r²SCAN+rVV10 relaxation of a slab in our DFT code, 3 runs (56 to 120 atoms): 80 to 224 s each on 16 vCPUs (Intel Xeon).", "r²SCAN+rVV10 single point of a slab in our DFT code, 3 runs (56 to 120 atoms): 54 to 222 s each on 16 vCPUs (Intel Xeon).", "HSE06 band edges of PbS, at listed points and over the zone, in our DFT code (2 atoms): 9 s on 16 vCPUs (AMD EPYC).", "HSE06 band edges of PbS over the zone, without and with spin–orbit coupling, each started from r²SCAN, in our DFT code (2 atoms): 54 s on 16 vCPUs (Intel Xeon).", "HSE06 band edges of DyCl₃, at listed points and over the zone, in our DFT code (8 atoms): 21 s on 16 vCPUs (AMD EPYC)."]}